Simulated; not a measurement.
{"material": "P6/mmm HfB₂(11-20) on P4/nmm WO₃(001)", "family": "metals on semiconductors and insulators", "design": {"substrate": "WO3", "film": "HfB2", "fit": 1}, "method": "One abrupt interface between two stoichiometric slabs in vacuum, at 0 K, with the film strained to the substrate. Indices are on the axes of each space group's standard setting. Each crystal was relaxed beforehand in r²SCAN+rVV10 in VASP. The learned potential PET-MAD ranked its faces and endings, and with D3 chose the arrangement, and but for magnetic metals and some other magnets set the film's thinning and inner displacements and each slab's far face, which DFT holds as they are. r²SCAN+rVV10 in our DFT code (PAW, 480 eV, dipole correction) relaxed up to 6 Å on each side of the interface, and the same atoms of each slab alone, for up to three pairs of endings. The values are those of the pair with the highest work of separation less the cost of its two cuts, which is the potential's less what the bare slabs gain in DFT. Band edges are those of the unstrained bulk crystals in HSE06, plus any spin–orbit shift from r²SCAN in VASP, lined up by the atoms' potentials in each slab's middle, and followed to the interface along any field there.", "check_against_measurements": {"summary": "The barriers were compared with published measurements on 249 pairs, whatever face was measured and with a pair's two barriers related by its measured gap, and were 0.45 eV off for electrons and 0.53 for holes (root mean square), with the largest misses on wide gaps. Their differences between two substrates under one metal beat predicting none, though for electrons only narrowly without the gaps of over 5 eV, but those between two metals on one substrate didn't: they were 0.44 eV off against 0.38, though 70% of those measured at 0.2 eV or more had the right sign. The works were compared with those of 62 pairs, mostly from liquid drops on ceramics or glass and then raised by 28% (the median by which the solid metals' calculated surface energies exceed their liquids' measured surface tensions), and were 0.76 J/m² too high on average, most of all on nitrides, SiC and diamond, and their differences were worse than predicting none (1.04 against 0.54 J/m²). The dipole is unchecked. Where two metals' barriers were calculated to differ by 0.65 eV or more, the measured difference was typically a third of that, so a ranking of metals is the calculation's, and may not hold in real contacts. The 25 electron barriers that were calculated at 0.6 eV or less, with 1.5 eV or more for holes, were 0.5 eV too low on average. About a fifth of the library was added after this comparison: most of its magnets, ordered alloys and semimetals, every crystal of over 24 atoms, and those with Pr, Nd or a noble gas. Eleven electron barriers with those metals, seven of them Cr's, were then 0.77 eV off, or 0.43 without Cr on BN, which was 2.2 eV too low. Three more were stopped unfinished.", "properties": {"electron barrier": {"bar": "missed, with an error in a change of substrate of 0.63 eV, against a bar of 0.40 and 1.31 for predicting no change", "least_change_taken_as_resolved": "0.65 eV"}, "hole barrier": {"bar": "missed, with an error in a change of substrate of 0.80 eV, against a bar of 0.40 and 1.71 for predicting no change", "least_change_taken_as_resolved": "0.8 eV"}}, "failed": {"a barrier's change between two metals on one substrate": "an error of 0.44 eV, against a bar of 0.40 and 0.38 for predicting no change", "work of separation": "an error in a change of 1.04 J/m², against a bar of 0.45 and 0.54 for predicting no change"}}, "known_limit": "Against measurements of liquid metals on crystals with a gap, this method's works of separation did worse than predicting no change. They are those of ideal, clean faces, and can be many times the measured ones, above all on diamond, SiC and nitrides.", "warnings": ["Nothing tests how far the two crystals would react in time, or whether this interface could be grown. Other faces, endings or oxygen contents can give very different values."], "caution": "Some of these results are doubtful; see the notes after them.", "substrate": {"formula": "WO3", "space_group": "P4/nmm", "lattice_lengths_A": [5.302, 5.302, 3.92], "face": "(001)", "cells_in_the_ending": 1, "outer_planes_before_relaxing": "O, WO₄ at 2.0 Å, W at 2.3 Å (the cut goes through a plane of O₂, and leaves it partly filled, with O)", "on_the_relaxed_bare_face": "each element's outermost atom lies at a depth of 0.0 Å for O and 1.7 Å for W", "hse06_gap_eV": 1.66, "r2scan_rvv10_gap_without_spin_orbit_coupling_eV": 0.94, "spin_orbit_coupling_included": true, "bare_ionisation_energy_eV": 8.54, "bare_electron_affinity_eV": 6.88}, "film": {"formula": "HfB2", "space_group": "P6/mmm", "lattice_lengths_A": [3.133, 3.133, 3.475], "face": "(11-20)", "cells_in_the_ending": 1, "outer_planes_before_relaxing": "HfB₂, HfB₂ at 1.6 Å", "on_the_relaxed_bare_face": "each element's outermost atom lies at a depth of 0.0 Å for Hf and 0.1 Å for B", "note": "The lattice lengths are the unstrained crystal's, and the bare levels the strained film's.", "bare_work_function_eV": 4.37}, "fit": "3 cells of HfB₂(11-20) on 2 of WO₃(001), with [1-100] along [100], in 56.2 Å² and 168 atoms; the film is strained by +1.7% and −2.3% in the plane and −0.1% along its normal", "values": {"electron_barrier_eV": -0.97, "hole_barrier_eV": 2.64, "work_of_separation_J_per_m2": 2.36, "shortest_distance_across_A": 1.42, "interface_dipole_eV": -1.53}, "standard_errors": {"electron_barrier_eV": 0.97, "hole_barrier_eV": 0.97, "interface_dipole_eV": 0.97}, "definitions": {"electron_barrier_eV": "The substrate's conduction edge less the Fermi level.", "hole_barrier_eV": "The Fermi level less the substrate's valence edge.", "work_of_separation_J_per_m2": "The energy to part the interface into two relaxed slabs, with the film still strained.", "shortest_distance_across_A": "The shortest distance between an atom of the substrate and one of the film.", "interface_dipole_eV": "How far joining raises the film's levels against the substrate's, from where a common vacuum level puts them.", "standard_errors": "Rough allowances for tied endings, a field in a slab, charge in r²SCAN's bands or a semimetal's gap on the k-mesh. They aren't statistical, and leave out the method's own error."}, "search": ["the learned potential PET-MAD, with D3's dispersion, relaxed 32 placings, and has a work of separation of 2.56 J/m² for this one", "WO₃ ends, before relaxing and in one cell of its face, in O, WO₄ at 2.0 Å, W at 2.3 Å (the cut goes through a plane of O₂, and leaves it partly filled, with O)", "HfB₂ ends, before relaxing and in one cell of its face, in HfB₂, HfB₂ at 1.6 Å"], "other_endings": [], "bonding": "shortest distance across 1.42 Å (B–O, the film's atom first); contacts within 1.17 times their covalent radii and 0.7 Å of both atoms' shortest: B–O 3.6 per nm² at 1.42–1.46 Å, Hf–O 5.3 per nm² at 2.16–2.34 Å, B–W 1.8 per nm² at 2.79 Å", "structure": {"cell_A": [[5.302, 0.0, 0.0], [0.0, 10.605, 0.0], [0.0, 0.0, 50.4]], "symbols": "O W O O O O W O O W O O O O W O O W O O O O W O O W O O O O W O O W O O O O W O O W O O O O W O O W O O O O W O O W O O O O W O O W O O O O W O O W O O O O W O O W O O O O W O O W O O O O W O Hf B B Hf B B Hf B B Hf B B Hf B B Hf B B Hf B B Hf B B Hf B B Hf B B Hf B B Hf B B Hf B B Hf B B Hf B B Hf B B Hf B B Hf B B Hf B B Hf B B Hf B B Hf B B Hf B B Hf B B", "substrate_atoms": 96, "positions_from_the_learned_potential_A": [[5.3, 2.65, 7.39], [0.01, 2.65, 9.08], [3.95, 1.3, 9.35], [1.35, 1.3, 9.35], [1.35, 4.01, 9.34], [3.94, 4.0, 9.34], [2.66, 0.0, 9.77], [5.3, 2.66, 11.4], [2.65, 10.6, 11.49], [0.0, 2.65, 13.15], [3.98, 1.33, 13.41], [1.33, 1.33, 13.41], [1.33, 3.98, 13.41], [3.98, 3.98, 13.41], [2.65, 0.0, 13.67], [0.0, 2.65, 15.32], [2.65, 0.0, 15.42], [0.0, 2.65, 17.07], [3.98, 1.33, 17.33], [1.33, 1.33, 17.33], [1.33, 3.98, 17.33], [3.98, 3.98, 17.33], [2.65, 0.0, 17.59], [0.0, 2.65, 19.24], [2.65, 0.0, 19.34], [0.0, 2.65, 20.99], [3.98, 1.33, 21.25], [1.33, 1.33, 21.25], [1.33, 3.98, 21.25], [3.98, 3.98, 21.25], [2.65, 0.0, 21.51], [0.0, 2.65, 23.16], [2.65, 0.0, 23.26], [0.0, 2.65, 24.92], [3.98, 1.33, 25.17], [1.33, 1.33, 25.17], [1.33, 3.98, 25.17], [3.98, 3.98, 25.17], [2.67, 0.02, 25.23], [5.2, 2.38, 27.0], [2.83, 10.58, 27.25], [0.04, 2.66, 28.69], [3.98, 1.73, 29.64], [1.27, 1.25, 29.03], [1.45, 3.84, 28.81], [4.19, 4.13, 28.71], [2.62, 10.59, 29.04], [2.64, 0.39, 31.04], [5.3, 7.95, 7.39], [0.01, 7.96, 9.08], [3.95, 6.6, 9.35], [1.35, 6.6, 9.35], [1.35, 9.31, 9.34], [3.94, 9.3, 9.34], [2.66, 5.3, 9.77], [5.3, 7.96, 11.4], [2.65, 5.3, 11.49], [0.0, 7.95, 13.15], [3.98, 6.63, 13.41], [1.33, 6.63, 13.41], [1.33, 9.28, 13.41], [3.98, 9.28, 13.41], [2.65, 5.3, 13.67], [0.0, 7.95, 15.32], [2.65, 5.3, 15.42], [0.0, 7.95, 17.07], [3.98, 6.63, 17.33], [1.33, 6.63, 17.33], [1.33, 9.28, 17.33], [3.98, 9.28, 17.33], [2.65, 5.3, 17.59], [0.0, 7.95, 19.24], [2.65, 5.3, 19.34], [0.0, 7.95, 20.99], [3.98, 6.63, 21.25], [1.33, 6.63, 21.25], [1.33, 9.28, 21.25], [3.98, 9.28, 21.25], [2.65, 5.3, 21.51], [0.0, 7.95, 23.16], [2.65, 5.3, 23.26], [0.0, 7.95, 24.92], [3.98, 6.63, 25.17], [1.33, 6.63, 25.17], [1.33, 9.28, 25.17], [3.98, 9.28, 25.17], [2.66, 5.31, 25.22], [4.93, 7.86, 27.69], [2.65, 5.52, 27.15], [0.07, 7.87, 29.37], [3.92, 6.46, 29.84], [1.32, 6.48, 29.34], [1.42, 9.2, 29.24], [4.03, 9.37, 29.79], [2.69, 5.22, 28.92], [2.79, 4.3, 30.9], [1.1, 2.38, 43.01], [4.61, 4.15, 42.92], [2.9, 4.14, 42.93], [3.75, 2.38, 41.43], [1.98, 4.15, 41.41], [0.22, 4.14, 41.41], [1.1, 2.38, 39.86], [4.64, 4.14, 39.84], [2.87, 4.15, 39.84], [3.75, 2.38, 38.29], [1.98, 4.15, 38.29], [0.22, 4.15, 38.29], [1.1, 2.39, 36.73], [4.63, 4.15, 36.73], [2.87, 4.15, 36.72], [3.74, 2.39, 35.17], [1.98, 4.14, 35.14], [0.21, 4.15, 35.17], [1.07, 2.39, 33.59], [4.62, 4.14, 33.55], [2.87, 4.15, 33.57], [3.77, 2.32, 31.78], [1.92, 4.17, 32.05], [0.23, 4.12, 32.09], [1.1, 5.91, 43.01], [4.61, 7.68, 42.92], [2.9, 7.68, 42.93], [3.75, 5.91, 41.43], [1.98, 7.68, 41.41], [0.22, 7.68, 41.41], [1.1, 5.91, 39.86], [4.64, 7.68, 39.84], [2.87, 7.68, 39.84], [3.75, 5.91, 38.29], [1.98, 7.68, 38.29], [0.22, 7.68, 38.29], [1.1, 5.91, 36.73], [4.64, 7.67, 36.73], [2.87, 7.67, 36.74], [3.76, 5.91, 35.16], [2.0, 7.67, 35.19], [0.23, 7.67, 35.18], [1.1, 5.93, 33.57], [4.66, 7.68, 33.59], [2.9, 7.68, 33.61], [3.8, 5.98, 31.88], [2.0, 7.7, 32.17], [0.31, 7.72, 32.05], [1.1, 9.45, 43.01], [4.61, 0.61, 42.92], [2.9, 0.61, 42.93], [3.75, 9.45, 41.43], [1.98, 0.61, 41.41], [0.22, 0.61, 41.41], [1.1, 9.45, 39.86], [4.64, 0.61, 39.84], [2.87, 0.61, 39.84], [3.75, 9.45, 38.29], [1.98, 0.61, 38.29], [0.22, 0.61, 38.29], [1.1, 9.45, 36.74], [4.63, 0.61, 36.74], [2.86, 0.62, 36.73], [3.75, 9.44, 35.19], [1.97, 0.62, 35.18], [0.2, 0.61, 35.2], [1.09, 9.42, 33.64], [4.6, 0.61, 33.64], [2.85, 0.61, 33.64], [3.81, 9.41, 31.92], [1.85, 0.6, 32.18], [0.2, 0.59, 32.22]], "relaxed_positions_A": [[5.3, 2.65, 7.39], [0.01, 2.65, 9.08], [3.95, 1.3, 9.35], [1.35, 1.3, 9.35], [1.35, 4.01, 9.34], [3.94, 4.0, 9.34], [2.66, 0.0, 9.77], [5.3, 2.66, 11.4], [2.65, 10.6, 11.49], [0.0, 2.65, 13.15], [3.98, 1.33, 13.41], [1.33, 1.33, 13.41], [1.33, 3.98, 13.41], [3.98, 3.98, 13.41], [2.65, 0.0, 13.67], [0.0, 2.65, 15.32], [2.65, 0.0, 15.42], [0.0, 2.65, 17.07], [3.98, 1.33, 17.33], [1.33, 1.33, 17.33], [1.33, 3.98, 17.33], [3.98, 3.98, 17.33], [2.65, 0.0, 17.59], [0.0, 2.65, 19.24], [2.65, 0.0, 19.34], [0.0, 2.65, 20.99], [3.98, 1.33, 21.25], [1.33, 1.33, 21.25], [1.33, 3.98, 21.25], [3.98, 3.98, 21.25], [2.65, 0.0, 21.51], [0.0, 2.65, 23.16], [2.65, 0.0, 23.26], [0.0, 2.65, 24.92], [3.98, 1.33, 25.17], [1.33, 1.33, 25.17], [1.33, 3.98, 25.17], [3.98, 3.98, 25.17], [2.67, 0.02, 25.25], [5.2, 2.42, 27.0], [2.84, 10.58, 27.25], [0.02, 2.64, 28.7], [3.92, 1.67, 29.53], [1.22, 1.19, 29.0], [1.47, 3.79, 28.86], [4.18, 4.12, 28.72], [2.63, 10.6, 29.05], [2.65, 0.4, 31.04], [5.3, 7.95, 7.39], [0.01, 7.96, 9.08], [3.95, 6.6, 9.35], [1.35, 6.6, 9.35], [1.35, 9.31, 9.34], [3.94, 9.3, 9.34], [2.66, 5.3, 9.77], [5.3, 7.96, 11.4], [2.65, 5.3, 11.49], [0.0, 7.95, 13.15], [3.98, 6.63, 13.41], [1.33, 6.63, 13.41], [1.33, 9.28, 13.41], [3.98, 9.28, 13.41], [2.65, 5.3, 13.67], [0.0, 7.95, 15.32], [2.65, 5.3, 15.42], [0.0, 7.95, 17.07], [3.98, 6.63, 17.33], [1.33, 6.63, 17.33], [1.33, 9.28, 17.33], [3.98, 9.28, 17.33], [2.65, 5.3, 17.59], [0.0, 7.95, 19.24], [2.65, 5.3, 19.34], [0.0, 7.95, 20.99], [3.98, 6.63, 21.25], [1.33, 6.63, 21.25], [1.33, 9.28, 21.25], [3.98, 9.28, 21.25], [2.65, 5.3, 21.51], [0.0, 7.95, 23.16], [2.65, 5.3, 23.26], [0.0, 7.95, 24.92], [3.98, 6.63, 25.17], [1.33, 6.63, 25.17], [1.33, 9.28, 25.17], [3.98, 9.28, 25.17], [2.66, 5.31, 25.24], [5.05, 7.87, 27.58], [2.65, 5.51, 27.17], [0.05, 7.86, 29.29], [3.91, 6.51, 29.76], [1.29, 6.45, 29.34], [1.46, 9.18, 29.25], [4.08, 9.37, 29.73], [2.68, 5.2, 28.94], [2.8, 4.34, 30.9], [1.08, 2.39, 43.03], [4.59, 4.16, 42.95], [2.88, 4.15, 42.95], [3.73, 2.39, 41.45], [1.96, 4.15, 41.43], [0.2, 4.15, 41.43], [1.08, 2.39, 39.88], [4.62, 4.15, 39.86], [2.85, 4.15, 39.86], [3.73, 2.39, 38.31], [1.96, 4.16, 38.31], [0.2, 4.16, 38.31], [1.07, 2.39, 36.76], [4.61, 4.16, 36.73], [2.85, 4.16, 36.73], [3.72, 2.39, 35.18], [1.96, 4.15, 35.15], [0.19, 4.16, 35.16], [1.06, 2.4, 33.58], [4.59, 4.14, 33.54], [2.85, 4.17, 33.57], [3.72, 2.3, 31.77], [1.89, 4.19, 32.03], [0.21, 4.12, 32.08], [1.08, 5.92, 43.03], [4.59, 7.69, 42.95], [2.88, 7.69, 42.95], [3.73, 5.92, 41.45], [1.96, 7.69, 41.43], [0.2, 7.69, 41.43], [1.08, 5.92, 39.88], [4.62, 7.69, 39.86], [2.85, 7.69, 39.86], [3.73, 5.92, 38.31], [1.96, 7.69, 38.31], [0.2, 7.69, 38.31], [1.08, 5.92, 36.75], [4.62, 7.68, 36.74], [2.85, 7.68, 36.75], [3.74, 5.92, 35.18], [1.98, 7.68, 35.2], [0.21, 7.69, 35.18], [1.09, 5.93, 33.57], [4.64, 7.69, 33.6], [2.89, 7.69, 33.61], [3.81, 6.02, 31.86], [1.98, 7.71, 32.15], [0.29, 7.72, 32.06], [1.08, 9.46, 43.03], [4.59, 0.62, 42.95], [2.88, 0.62, 42.95], [3.73, 9.46, 41.45], [1.96, 0.62, 41.43], [0.2, 0.62, 41.43], [1.08, 9.46, 39.88], [4.62, 0.62, 39.86], [2.85, 0.62, 39.86], [3.73, 9.46, 38.31], [1.96, 0.62, 38.31], [0.2, 0.62, 38.31], [1.08, 9.46, 36.76], [4.61, 0.63, 36.75], [2.84, 0.62, 36.75], [3.73, 9.45, 35.2], [1.95, 0.63, 35.18], [0.18, 0.62, 35.2], [1.07, 9.44, 33.64], [4.57, 0.63, 33.62], [2.82, 0.61, 33.63], [3.83, 9.41, 31.89], [1.8, 0.59, 32.15], [0.16, 0.62, 32.19]], "largest_force_eV_per_A": 0.042}, "notes_on_the_results": {"warnings": ["Alone, the slab of WO₃ carries a field, by which its bare levels were moved 0.13 eV.", "WO₃'s bare levels, and so the dipole, are those of its partly filled plane, and may be far from a real surface's. So may the line-up, where the crystals hardly bond.", "The Fermi level has reached r²SCAN's own conduction band, whose carriers hold it back, so the barriers are less sure. The edges are read just behind the relaxed atoms.", "A negative barrier's size isn't reliable, since the edges were corrected after the charge had settled, and the k-mesh misses the band's extremum. It means that there is little or no barrier, and that the other is about the gap."]}, "run_times": ["structure search with the learned potential PET-MAD and D3 (168 atoms): 386 s on 16 vCPUs (AMD EPYC).", "r²SCAN+rVV10 potentials and edges of a bulk crystal in our DFT code (8 atoms): 8 s on 16 vCPUs (Intel Xeon).", "HSE06 band edges of a bulk crystal in our DFT code (8 atoms): 5 s on 16 vCPUs (AMD EPYC).", "r²SCAN+rVV10 relaxation of a slab in our DFT code, 3 runs (72 to 168 atoms): 132 to 589 s each on 16 vCPUs (AMD EPYC, Intel Xeon).", "r²SCAN+rVV10 single point of a slab in our DFT code, 3 runs (72 to 168 atoms): 121 to 571 s each on 16 vCPUs (AMD EPYC, Intel Xeon)."]}